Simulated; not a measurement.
{"material": "amorphous Si₄₈Y₃₆Ta₁₆ oxide", "family": "silicate, aluminate and oxynitride glasses", "design": {"Al": 0, "Mg": 0, "Sr": 0, "La": 0, "Y": 36, "Sc": 0, "Ta": 16, "Ti": 0, "nitrogen": 0}, "nominal_atomic_percent": {"Si": 16.55, "Y": 12.41, "Ta": 5.52, "O": 65.52}, "method": "One small cell of this glass, which a learned potential quenched from the melt. r²SCAN in the DFT code relaxed the atoms without spin, in a cell whose volume the potential had set, and HSE06 was run on the result. A gap lies between a cell's highest filled and lowest empty levels at Γ, so tail and defect states count. The formation energy is from the elements' crystals and O₂ and N₂ molecules, with no correction. The quench is many orders of magnitude faster than any real melt's, and the glass has no hydrogen or pores, so a deposited film may be denser or lighter. This composition may crystallise or unmix when it is really melted.", "check_against_measurements": "None of these values has been checked against measurements.", "atoms_in_the_cell": {"O": 51, "Si": 13, "Ta": 4, "Y": 10}, "shows_crystalline_order": false, "formation_energy_ev_per_atom": -3.251, "r2scan_gap_ev": 4.466, "hse06_gap_ev": 5.603, "relaxation": {"converged": true, "steps": 6, "energy_change_ev": -0.123, "largest_force_left_ev_per_angstrom": 0.03}, "structure_from_the_learned_potential": {"cubic_cell_side_angstrom": 10.307, "positions_angstrom": {"O": [[2.666, 2.204, 3.048], [5.49, 6.669, 0.801], [2.853, 8.067, 1.226], [3.751, 10.261, 5.769], [1.337, 5.034, 5.317], [4.796, 2.825, 4.492], [9.37, 4.778, 6.73], [4.888, 6.506, 7.974], [9.708, 8.814, 3.876], [2.228, 6.718, 8.85], [2.62, 9.429, 9.043], [8.771, 7.008, 2.26], [4.907, 9.9, 0.493], [6.358, 4.746, 6.545], [10.029, 6.885, 9.674], [7.163, 4.752, 1.354], [7.471, 1.776, 2.534], [0.594, 6.901, 6.814], [0.724, 4.49, 8.828], [5.324, 1.739, 6.718], [1.627, 5.634, 0.811], [4.803, 3.669, 2.028], [7.866, 2.166, 5.805], [9.116, 3.223, 0.8], [5.251, 2.957, 8.981], [9.03, 2.703, 8.455], [1.125, 6.987, 2.957], [0.435, 0.11, 1.992], [9.394, 6.451, 4.669], [7.098, 7.33, 6.876], [1.991, 9.644, 3.897], [1.197, 9.637, 6.366], [0.504, 0.499, 8.656], [3.667, 3.873, 6.954], [3.078, 1.577, 8.093], [6.348, 9.932, 5.161], [1.993, 1.29, 0.201], [9.831, 3.641, 3.446], [5.738, 9.579, 7.599], [7.067, 9.197, 2.268], [6.931, 8.255, 9.361], [8.591, 9.399, 7.531], [3.507, 5.904, 2.612], [7.245, 5.424, 8.866], [0.606, 2.692, 6.723], [5.991, 6.613, 3.658], [3.038, 7.758, 5.655], [4.847, 1.069, 2.476], [0.016, 1.022, 4.51], [7.563, 1.006, 0.021], [7.038, 4.163, 3.915]], "Si": [[4.266, 2.635, 7.764], [4.256, 2.505, 3.005], [0.0, 5.79, 5.848], [6.381, 5.992, 7.603], [2.308, 6.686, 1.878], [7.152, 8.718, 7.838], [1.036, 5.9, 9.632], [0.403, 10.096, 3.571], [9.914, 7.241, 3.325], [2.138, 0.672, 9.013], [10.101, 3.688, 7.723], [2.498, 9.246, 5.479], [5.282, 0.113, 6.243]], "Ta": [[5.379, 5.552, 2.281], [6.427, 3.227, 5.452], [6.414, 0.35, 1.413], [8.256, 3.478, 2.52]], "Y": [[7.226, 3.314, 9.653], [0.644, 8.487, 8.198], [2.919, 5.956, 6.83], [7.27, 8.22, 4.219], [9.902, 1.31, 0.258], [4.384, 8.055, 9.659], [2.892, 10.299, 1.724], [9.552, 0.914, 6.631], [7.872, 6.747, 0.297], [1.231, 2.965, 4.56]]}}, "structure_relaxed_by_dft": {"cubic_cell_side_angstrom": 10.307, "positions_angstrom": {"O": [[2.681, 2.199, 3.059], [5.481, 6.655, 0.81], [2.821, 8.046, 1.209], [3.753, 10.272, 5.768], [1.334, 5.019, 5.312], [4.828, 2.765, 4.485], [9.38, 4.79, 6.745], [4.883, 6.505, 7.978], [9.71, 8.811, 3.896], [2.229, 6.72, 8.862], [2.618, 9.408, 8.976], [8.791, 7.015, 2.274], [4.893, 9.872, 0.486], [6.365, 4.777, 6.546], [10.022, 6.875, 9.674], [7.166, 4.77, 1.368], [7.441, 1.787, 2.507], [0.621, 6.895, 6.805], [0.739, 4.496, 8.814], [5.359, 1.734, 6.728], [1.596, 5.628, 0.825], [4.809, 3.667, 2.039], [7.862, 2.21, 5.774], [9.082, 3.216, 0.818], [5.242, 2.943, 9.004], [9.035, 2.713, 8.452], [1.143, 6.998, 2.99], [0.436, 0.117, 2.013], [9.393, 6.435, 4.672], [7.108, 7.343, 6.886], [1.991, 9.629, 3.907], [1.191, 9.655, 6.37], [0.503, 0.508, 8.669], [3.699, 3.858, 6.942], [3.071, 1.575, 8.089], [6.334, 9.948, 5.1], [2.02, 1.242, 0.201], [9.799, 3.634, 3.463], [5.749, 9.573, 7.565], [7.109, 9.202, 2.2], [6.922, 8.261, 9.369], [8.584, 9.416, 7.544], [3.513, 5.901, 2.616], [7.239, 5.444, 8.878], [0.612, 2.699, 6.723], [5.984, 6.653, 3.642], [3.047, 7.771, 5.68], [4.846, 1.061, 2.447], [0.006, 1.02, 4.525], [7.569, 0.978, 0.03], [6.963, 4.191, 3.892]], "Si": [[4.277, 2.619, 7.767], [4.27, 2.494, 3.0], [0.007, 5.787, 5.853], [6.382, 6.014, 7.613], [2.296, 6.669, 1.886], [7.151, 8.727, 7.846], [1.033, 5.899, 9.633], [0.407, 10.091, 3.591], [9.925, 7.236, 3.346], [2.144, 0.651, 9.003], [10.107, 3.694, 7.72], [2.501, 9.251, 5.497], [5.296, 0.123, 6.225]], "Ta": [[5.387, 5.545, 2.289], [6.426, 3.26, 5.445], [6.399, 0.342, 1.378], [8.232, 3.469, 2.531]], "Y": [[7.219, 3.333, 9.662], [0.643, 8.477, 8.194], [2.92, 5.942, 6.824], [7.257, 8.236, 4.183], [9.923, 1.331, 0.285], [4.334, 8.019, 9.655], [2.914, 10.298, 1.747], [9.576, 0.928, 6.647], [7.868, 6.757, 0.31], [1.228, 2.973, 4.551]]}}, "run_times": ["a learned potential's quench at 7 K/ps in LAMMPS, 4 melts to a run, 4 runs (400 to 403 atoms): 3,582 to 3,655 s each on 4 vCPUs (AMD EPYC).", "a learned potential's quench of 6 small cells in LAMMPS (78 atoms): 166 s on 4 vCPUs (Intel Xeon).", "r²SCAN relaxation, 6 runs (78 to 79 atoms): 29 to 130 s each on 16 vCPUs (AMD EPYC, Intel Xeon).", "r²SCAN single point, 6 runs (78 to 79 atoms): 6 to 14 s each on 16 vCPUs (AMD EPYC, Intel Xeon).", "HSE06 single point, 6 runs (78 to 79 atoms): 14 to 31 s each on 16 vCPUs (AMD EPYC)."]}